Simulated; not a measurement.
{"formula": "BaLa5S8", "space_group": "I-4", "property": "plasma frequency and Fermi velocity", "method": {"name": "r²SCAN", "program": "The DFT code and BoltzTraP2 26.3.1", "known_error": "In our tests on 28 metals, its plasma frequencies missed the measured ones by 13% in the median and were mostly too high, most of all in the magnets Fe and FeSn, at 1.7 and 2.6 times the measured."}, "notes": ["BoltzTraP2 interpolated the bands from 105 irreducible k-points. The sums over the Fermi surface are at 300 K, without spin–orbit coupling. The plasma frequency is Drude's, unscreened. All electrons are taken to have one mean free path λ, which isn't calculated. Correlations that make electrons heavier are left out."], "structure": {"cell": {"a": 8.878, "c": 8.812}, "sites": [["Ba", "2a", 0, 0, 0], ["La", "2c", 0, 0.5, 0.25], ["La", "8g", 0.1272, 0.2509, 0.6275], ["S", "8g", 0.0743, 0.1804, 0.3089], ["S", "8g", 0.0769, 0.3343, 0.9473]], "relaxed_in": "r²SCAN", "starting_structure": "a guess, made by putting other elements into another crystal's structure, and relaxing or resizing it with learned potentials"}, "values": {"plasma_frequency_eV": 1.43, "rms_fermi_velocity_1e5_m_per_s": 1.66, "resistivity_times_mean_free_path_1e-16_ohm_m2": 41.7, "lowest_plasma_frequency_eV": 1.36, "highest_plasma_frequency_eV": 1.55, "resistivity_times_mean_free_path_along_best_axis_1e-16_ohm_m2": 37.3, "resistivity_times_mean_free_path_along_worst_axis_1e-16_ohm_m2": 44.3}, "ground_state": {"method": "r²SCAN", "program": "dft", "energy_above_hull_meV_per_atom": 27, "magnetic_order": "none"}, "notes_on_the_results": {"notes": ["The plasma frequency is 1.36 eV in the ab plane and 1.55 along c, with a root mean square of 1.43. On their own k-mesh, these sums have 0.70 states per eV and atom at the Fermi level.", "The resistivity times λ is 44.3 × 10⁻¹⁶ Ω m² in the ab plane and 37.3 along c, with a harmonic mean of 41.7.", "The remaining notes are on the crystal's structure and ground state.", "The ground state's Fermi level lies about 0.4 eV above a gap of about 2.4 eV, with 1 electron between them for every 14 atoms."]}, "run_times": {"this_property": ["r²SCAN single point with band energies, 3 runs (14 atoms, 5×5×5 k-mesh): from 14 s (bands at 36 k-points) to 48 s (bands at 320 k-points) on 16 vCPUs (AMD EPYC), summing to 86 s.", "BoltzTraP2, band interpolation and Boltzmann transport, 2 runs (14 atoms, 5 bands): 2 s (36 irreducible k-points) and 3 s (105 irreducible k-points) on 4 vCPUs (AMD EPYC).", "Together these used 23 vCPU-minutes."]}}